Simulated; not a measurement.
{"formula": "AlCmO3", "space_group": "R-3c", "property": "phonon spectrum", "method": {"name": "harmonic phonons by finite displacements in r²SCAN", "program": "The DFT code for the forces and phonopy 4.13 for the interpolation, with our own scripts for the force constants and sums", "known_error": "In our tests of r²SCAN on magnetic insulators, mostly with a U, the highest optical frequency at Γ, without any longitudinal shift, was typically 1% from the measured one and at worst 35% (17 crystals), and the entropy, which lacks the spins' part, up to 22% too low (4)."}, "notes": ["The force constants are from frozen waves at 4 distinct wavevectors, on a superlattice that is at least 10 Å across.", "The LO–TO splitting is from Born charges and ε∞ found by perturbation theory with PBEsol+U, on the crystal as relaxed in PBEsol+U, with a U of 4 eV on Cm, so the longitudinal modes and the highest frequency are less sure than the rest.", "The sums over the modes are given whether or not the crystal survives to each temperature, and leave out anharmonicity, thermal expansion and the spins' part.", "An instability between the calculated wavevectors could be missed, as could a weak one to a uniform strain.", "The Debye temperature is that of a Debye spectrum with the same mean frequency, and can lie far from the usual one, which rests on the sound waves.", "The dispersion's lines are in the reciprocal axes of the conventional cell, and run from Γ up to the wave that doubles the primitive cell. A point with * is interpolated, which is least sure for the lowest branches, and can make a real mode imaginary. At ζ = 0 the longitudinal modes have their shift for that direction.", "Wavevectors q are in the reciprocal axes of the conventional cell.", "The vibrations are calculated without spin–orbit coupling, which can shift them with such heavy atoms.", "We haven't tested the vibrations of any compound of Np, Pu, Am or Cm against measurement.", "The remaining notes are on the crystal's structure and ground state.", "Nearly all the compounds of Cm from which the hull is built are copies of like elements' compounds, so a missing competing phase is likelier than usual.", "The gap in r²SCAN is typically 20 to 30% too narrow, by our tests.", "With spin–orbit coupling a gap in r²SCAN is usually too narrow, so it needn't be nearer the real one than the gap without.", "r²SCAN can choose the wrong magnetic order, or give one to a crystal that really has none."], "structure": {"cell": {"a": 5.333, "c": 12.881}, "sites": [["Al", "6b", 0, 0, 0], ["Cm", "6a", 0, 0, 0.25], ["O", "18e", 0.4444, 0, 0.25]], "relaxed_in": "r²SCAN", "starting_structure": "a guess, made by putting other elements into another crystal's structure, with its cell estimated from like compounds, by learned potentials and a fit to DFT's volumes"}, "values": {"has_imaginary_modes": false, "highest_frequency_cm-1": 763, "optical_frequencies_at_gamma_cm-1": [43, 43, 88, 116, 148, 148, 177, 177, 291, 307, 307, 417, 428, 432, 432, 450, 475, 475, 490, 490, 500, 509, 509, 626, 667, 667, 762], "frequencies_at_zone_boundary_cm-1": {"q = (0, 1/2, 1)": [53, 68, 84, 87, 104, 120, 190, 237, 243, 290, 310, 355, 357, 373, 378, 381, 396, 411, 426, 439, 485, 520, 530, 564, 625, 628, 654, 655, 663, 726], "q = (1/2, 0, 1/2)": [69, 69, 85, 85, 99, 99, 184, 184, 216, 216, 291, 291, 360, 360, 396, 396, 436, 436, 460, 460, 475, 475, 567, 567, 586, 586, 599, 599, 751, 751], "q = (0, 0, 3/2)": [90, 90, 90, 90, 96, 96, 221, 221, 221, 221, 357, 357, 367, 367, 402, 402, 402, 402, 481, 481, 481, 481, 549, 549, 588, 588, 588, 588, 742, 742]}, "dispersion_cm-1": {"(ζ, 0, 0)": {"ζ = 0": [0, 0, 0, 43, 43, 88, 116, 148, 148, 177, 247, 291, 307, 308, 417, 428, 432, 450, 475, 475, 489, 490, 500, 509, 509, 614, 626, 667, 727, 762], "ζ = 3/4*": [70, 77, 80, 96, 107, 107, 208, 216, 234, 240, 288, 330, 333, 373, 392, 402, 431, 434, 441, 478, 480, 484, 527, 576, 578, 586, 596, 646, 722, 747], "ζ = 3/2": [53, 68, 84, 87, 104, 120, 190, 237, 243, 290, 310, 355, 357, 373, 378, 381, 396, 411, 426, 439, 485, 520, 530, 564, 625, 628, 654, 655, 663, 726]}, "(ζ, ζ, 0)": {"ζ = 0": [0, 0, 0, 43, 43, 88, 116, 148, 148, 177, 247, 291, 307, 308, 417, 428, 432, 450, 475, 475, 489, 490, 500, 509, 509, 614, 626, 667, 727, 762], "ζ = 1/3*": [65, 68, 77, 80, 108, 112, 199, 236, 241, 266, 307, 317, 323, 359, 370, 406, 420, 429, 448, 463, 478, 495, 538, 573, 600, 600, 621, 636, 728, 731], "ζ = 1/2": [53, 68, 84, 87, 104, 120, 190, 237, 243, 290, 310, 355, 357, 373, 378, 381, 396, 411, 426, 439, 485, 520, 530, 564, 625, 628, 654, 655, 663, 726]}, "(0, 0, ζ)": {"ζ = 0": [0, 0, 0, 43, 43, 88, 148, 148, 177, 177, 238, 291, 307, 307, 428, 432, 432, 450, 475, 475, 490, 490, 500, 509, 509, 553, 667, 667, 703, 762], "ζ = 3/4*": [59, 59, 87, 94, 94, 96, 183, 183, 200, 200, 270, 314, 340, 340, 403, 439, 445, 445, 457, 457, 504, 504, 512, 517, 517, 559, 647, 647, 716, 759], "ζ = 3/2": [90, 90, 90, 90, 96, 96, 221, 221, 221, 221, 357, 357, 367, 367, 402, 402, 402, 402, 481, 481, 481, 481, 549, 549, 588, 588, 588, 588, 742, 742]}}, "density_of_states": {"bin_width_cm-1": 40, "percent_of_modes": [0, 8, 12, 1, 4, 6, 4, 5, 6, 6, 10, 8, 7, 4, 6, 7, 2, 2, 5, 0]}, "mean_frequency_cm-1": 374, "mean_frequency_by_element_cm-1": {"Al": 432, "Cm": 99, "O": 446}, "debye_temperature_of_the_mean_frequency_K": 717, "widest_gap_cm-1": 0, "zero_point_energy_meV_per_atom": 69.5, "vibrational_free_energy_meV_per_atom": {"50 K": 69, "100 K": 67, "200 K": 58, "298 K": 41, "600 K": -44, "1000 K": -212}, "vibrational_entropy_J_per_K_mol_atoms": {"50 K": 1.9, "100 K": 5.4, "200 K": 12.8, "298 K": 19.4, "600 K": 34.1, "1000 K": 46.2}, "isochoric_heat_capacity_J_per_K_mol_atoms": {"50 K": 3.5, "100 K": 7.3, "200 K": 14.3, "298 K": 18.6, "600 K": 23.0, "1000 K": 24.2}, "isochoric_specific_heat_at_298_K_J_per_g_K": 0.288, "mean_on_site_force_constant_N_per_m": {"Al": 320, "Cm": 202, "O": 215}, "rms_displacement_along_one_axis_at_298_K_Å": {"Al": 0.057, "Cm": 0.068, "O": 0.078}, "rms_displacement_along_one_axis_at_0_K_Å": {"Al": 0.041, "Cm": 0.029, "O": 0.054}, "rms_displacement_by_axis_at_298_K_Å": {"Al": {"c": 0.057, "perpendicular to c": 0.057}, "Cm": {"c": 0.073, "perpendicular to c": 0.065}, "O": {"c": 0.084, "perpendicular to c": 0.075}}}, "ground_state": {"method": "r²SCAN", "program": "dft", "energy_above_hull_meV_per_atom": 0, "magnetic_order": "antiferromagnetic"}, "notes_on_the_results": {"notes": ["The optical frequencies at Γ are without the shift of the longitudinal modes, which takes none above the highest.", "The zone's boundary is listed only where a wave doubles the cell. The softest mode there has 91% of its kinetic energy on Cm. Cm moves furthest.", "The spectrum has no gap wider than 6 cm⁻¹.", "The forces are those of its calculated antiferromagnetic order at 0 K."]}, "run_times": {"this_property": ["r²SCAN single point, 9 runs (10 atoms, 128 k-points, spin-polarised): 15 to 63 s each on 4 vCPUs (AMD EPYC), summing to 7.8 min.", "r²SCAN single point, 21 runs (20 atoms, 64 k-points, spin-polarised): 19 to 68 s each on 16 vCPUs, summing to 15 min.", "PBEsol+U single point, 2 runs (10 atoms, spin-polarised): 8 s (108 k-points) and 15 s (7×7×7 k-mesh) on 4 vCPUs (AMD EPYC).", "PBEsol+U relaxation (10 atoms, 108 k-points, spin-polarised, 6 steps): 24 s on 4 vCPUs (AMD EPYC).", "PBEsol+U single point with band energies, 3 runs (10 atoms, 7×7×7 k-mesh, spin-polarised): from 17 s (bands at 11 k-points) to 24 s (bands at 67 k-points) on 4 vCPUs (AMD EPYC), summing to 59 s.", "PBEsol+U DFPT permittivity and Born charges with their ground state (10 atoms, 108 k-points, 144-point k-mesh for the field's response in a reduced basis, 768-point k-mesh for the sum of the electric susceptibility, spin-polarised): 55 s on 16 vCPUs (AMD EPYC).", "phonopy, phonon spectrum and thermal properties from given force constants (10 atoms): 2 s on 4 vCPUs (AMD EPYC).", "phonopy, phonon density of states from given force constants (10 atoms): 1 s on 4 vCPUs (AMD EPYC).", "phonopy, phonon dispersion from given force constants (10 atoms): 2 s on 4 vCPUs (AMD EPYC).", "Together these used 4.9 vCPU-hours."]}}